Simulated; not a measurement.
{"formula": "CaLa2O4", "space_group": "Pnma", "property": "effective masses", "method": {"name": "r²SCAN without spin–orbit coupling or phonons, as the bare bands' conductivity masses, averaged over each edge's carriers at 300 K", "program": "The DFT code and BoltzTraP2 26.3.1", "known_error": "In our tests against HSE06 with spin–orbit coupling, r²SCAN's mean masses were 8% off for the electrons of 12 semiconductors and 13% off for the holes of nine, which were mostly too light."}, "notes": ["A carrier's mass is the harmonic mean over directions.", "The distance to the next band is the least at one k-point, among the states within 0.1 eV of the edge.", "Coordinates of k are in the reciprocal axes of the conventional cell.", "The remaining notes are on the crystal's structure and ground state.", "The gap in r²SCAN is typically 20 to 30% too narrow, by our tests."], "caution": "The crystal's structure or ground state is in some doubt; see the notes after the results.", "structure": {"cell": {"a": 10.267, "b": 3.614, "c": 11.965}, "sites": [["Ca", "4c", 0.2514, 0.25, 0.1394], ["La", "4c", 0.0643, 0.25, 0.8767], ["La", "4c", 0.1046, 0.25, 0.3914], ["O", "4c", 0.0587, 0.25, 0.5937], ["O", "4c", 0.2668, 0.25, 0.7946], ["O", "4c", 0.3358, 0.25, 0.504], ["O", "4c", 0.5389, 0.25, 0.302]], "relaxed_in": "r²SCAN", "starting_structure": "a guess, made by putting other elements into a known structure and scaling its cell"}, "values": {"electron_mass_mₑ": 1.3, "electron_masses_by_direction_mₑ": {"along c": 0.94, "along a": 1.3, "along b": 2.2}, "electron_density_of_states_mass_mₑ": 1.3, "effective_density_of_conduction_states_at_300_K_per_cm3": 3.9e+19, "conduction_bottom_at": "Γ", "distance_to_the_next_conduction_band_eV": 0.33, "hole_mass_mₑ": 2.2, "hole_masses_by_direction_mₑ": {"along a": 1.7, "along b": 1.8, "along c": 5.3}, "hole_density_of_states_mass_mₑ": 3.3, "effective_density_of_valence_states_at_300_K_per_cm3": 1.5e+20, "valence_top_at": "near k = (0, 0.41, 0)", "distance_to_the_next_valence_band_eV": 0.0}, "ground_state": {"method": "r²SCAN", "program": "dft", "energy_above_hull_meV_per_atom": 131, "magnetic_order": "none"}, "notes_on_the_results": {"notes": ["The remaining notes are on the crystal's structure and ground state.", "The crystal's relaxation moved far from the starting structure."]}, "run_times": {"this_property": ["r²SCAN single point with band energies, 6 runs (28 atoms, 24 k-points): from 16 s (bands at 34 k-points) to 69 s (bands at 320 k-points) on 16 vCPUs (AMD EPYC), summing to 4.7 min.", "r²SCAN single point with band energies (28 atoms, 24 k-points, bands at 1 k-point): 22 s on 4 vCPUs (AMD EPYC).", "BoltzTraP2, band interpolation and Boltzmann transport (28 atoms, 10 bands, 506 irreducible k-points): 20 s on 4 vCPUs (AMD EPYC).", "Together these used 77 vCPU-minutes."]}}